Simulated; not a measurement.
{"series": "Thermal ALD on RuAl(110) from Ru(C6H6)(chd)", "what_changes": "the co-reactant", "about": "These values are gathered from the members' own records, and the series may have further members that aren't given here. A pair of members is compared in the methods that have both. The methods disagree on it if two put it in opposite orders, each by more than any stated margin, and it's otherwise too close to tell if one is within that margin. Signs are counted likewise. A percentage is null where the mean size is within the margin. Agreement between methods doesn't show that they're right.", "quantities": [{"quantity": "the width of the film's window of self-limited growth up to 400 °C, in K (25 for each temperature in it)", "methods_and_checks": ["Our own mean-field simulations of thermal ALD on one face of the film, every 25 °C from 50 to 650 °C, with rate constants from plane-wave DFT: rev-vdW-DF2's structures and vibrations, and each functional's single points. Doses are 10 Pa of the precursor for 2 s and 100 Pa of each co-reactant for 10 s. optB88-vdW is close kin to rev-vdW-DF2, and RPBE has no dispersion, which can give a molecule a false barrier to landing. The model has only the film's own surface and buries free carbon only where a quantity says so, so it can miss the decomposition that ends a real window. It assumes that by-products never return, so that an uphill cycle can run, that a dose of Si or B limits itself, and that just one layer of a compound film can react in a cycle, and mixes freely. It also assumes that H and a co-reactant's own species don't crowd the precursor's, though in DFT's layers they do. Many windows rest on that, so a note gives rev-vdW-DF2's value with shared crowding where it differs. Each cycle has its own list of steps, whose choice can change a carbon-bearing precursor's growth hundreds of times, and decide whether there is any. A full layer can jam, since a step's products need their whole size in it, which can give a false lack of growth. Growth can be very sensitive to those sizes: making one residue 7% smaller cut one cycle's a hundredfold, and giving fragments that differ only in H their own sizes, in place of one, moved some onsets by over 200 K, in several functionals alike. Growth counts as the film's where it's near its composition, the precursor doesn't go on depositing with its residues, and no one foreign solid stays favoured, with over one atom a nm² of its foreign elements on the face, through all the doses (in unlimited growth, the precursor's) of the last cycle, or of most of the last ones where they swing. One usually is after some dose, so a real film may be impure. Growth doesn't count as self-limited where a longer dose of the precursor, or of a co-reactant with Al or Zn, was found to raise the deposit steeply, to several layers. All four functionals put every checked deposition from a halide, a carbonyl or RuO4 too far uphill, by about half of its enthalpy's mean size, so a lack of growth, or etching, may be false even where they agree. This model missed our pass mark against published processes (70% of each outcome right, and temperatures within 50 K, better than guessing their median and 75% in order). So did an earlier version, whose cases guided its changes. It ran at its own doses, on flat faces, and is fitted to no case, but wasn't built blind to any. Growth counted, self-limited or not, at any temperature that the paper tried, unless one foreign solid stayed favoured. The figures are rev-vdW-DF2's. Its new cases are too few for a pass. Of 6 processes that grew the metal, it grew it in 3, but all of those are just old cases with one more dose. In 6 that grew an oxide or a nitride, it grew no metal, but nothing else either. For 7 precursors, its temperatures of decomposition were a mean 219 K from the published ones (42% of the absolute temperature; +162 K with its sign), or 120 K (23%; +40 K) if their carbon can become graphite, against 85 K for guessing their median. Many of the published ones are only upper bounds, and one is disputed. On the old cases, which are no test of the changes, it grew the metal in 19 of the 24 that did (RPBE in 4, and rev-vdW-DF2 in 2 if every adsorbate crowds every other), and wrongly in 3 of the 11 that didn't. It was off by 78 K (16%; +58 K) in 18 lowest reported temperatures of growth, against 47 K for guessing, and by 267 K (50%; +255 K) in 8 of decomposition, or 126 K (24%; +37 K) with graphite, against 86 K. Temperatures outside 50 to 650 °C count as those ends, and without graphite 9 of the 15 precursors didn't decompose below 650 °C. Most of the processes that grew the metal burn the ligands of Ru, Rh or Ir, and none confirms the model's growth from a chloride, or of a silicide or an aluminide. The model also missed our pass mark on published processes for Co, Cu, Ni, Pt, W and four nitrides, with no silicide or aluminide among them. They were listed beforehand, but the model was then changed after runs on closely related cycles, and a few weren't calculated. In rev-vdW-DF2 it grew the metal in 13 of 15 that did (7 if every adsorbate crowds every other, and 4 in RPBE), though two of those were only a Cu precursor's own decomposition. The count stayed at 13 until more of nitrogen's steps were added, which made it 14, but that came after these results had been seen, so the gain is no test. It grew the metal in just 2 of 12 more that had been set aside as poorer tests. It grew a conducting nitride in 2 of 10 that did, and only from 450 °C. Of 28 that gave an oxide, another nitride or nothing, it wrongly grew the conductor in 11 (4 with that crowding), and nothing in 14. With O₂ or O₃ as the only co-reactant, all 12 processes of Co, Cu, Ni and W really gave oxides, but it gave the metal in 7. It was off by a mean 122 K (23% of the absolute temperature; +89 K with its sign) in 11 lowest reported temperatures of growth, most of all on the nitrides, against 79 K for guessing their median. In 11 temperatures of decomposition, many only bounds and none on Cu or Ni, it was off by 264 K (51%; +264 K), or 135 K (26%; +84 K) with graphite, against 66 K. Those figures count as 650 °C the 2 that didn't grow below that, and the 7 that didn't decompose (1 with graphite)."], "members": [{"member": "Al(C2H5)3", "note": "The precursor's carbon has no sink in the model's main runs, so any that stays shuts the face, and limits the growth by assumption. A lack of deposition by the precursor alone, or a window's upper end, is therefore no sign that it's stable. In the other limit, if its carbon can also become graphite with no barrier, which may be too easy, the precursor alone first goes on depositing at 250 °C in rev-vdW-DF2. Only bare C atoms and chains become graphite, so any other fragments can jam the face, and delay that by over 100 K.", "rev-vdW-DF2": 0.0, "r²SCAN+rVV10": 0.0, "optB88-vdW": 0.0, "RPBE": 0.0}, {"member": "Al(CH3)2Cl and then H2", "note": "The precursor's carbon has no sink in the model's main runs, so any that stays shuts the face, and limits the growth by assumption. A lack of deposition by the precursor alone, or a window's upper end, is therefore no sign that it's stable. In the other limit, if its carbon can also become graphite with no barrier, which may be too easy, the precursor alone first goes on depositing at 250 °C in rev-vdW-DF2. Only bare C atoms and chains become graphite, so any other fragments can jam the face, and delay that by over 100 K. At 325 °C in optB88-vdW, where no growth is given, Ru starts to deposit within 200 more cycles, though perhaps not as the pure film. A functional was run so long at one temperature at most, so growth may start late at others too. At 350 °C in optB88-vdW the cycles don't settle, but swing, and their mean is given. Such swings need the model's uniform layer, and may not be real.", "rev-vdW-DF2": 0.0, "r²SCAN+rVV10": 0.0, "optB88-vdW": 0.0, "RPBE": 0.0}, {"member": "Al(CH3)3", "note": "The precursor's carbon has no sink in the model's main runs, so any that stays shuts the face, and limits the growth by assumption. A lack of deposition by the precursor alone, or a window's upper end, is therefore no sign that it's stable. In the other limit, if its carbon can also become graphite with no barrier, which may be too easy, the precursor alone first goes on depositing at 250 °C in rev-vdW-DF2. Only bare C atoms and chains become graphite, so any other fragments can jam the face, and delay that by over 100 K.", "rev-vdW-DF2": 0.0, "r²SCAN+rVV10": 0.0, "optB88-vdW": 0.0, "RPBE": 0.0}, {"member": "Al(CH3)3 and then H2", "note": "The precursor's carbon has no sink in the model's main runs, so any that stays shuts the face, and limits the growth by assumption. A lack of deposition by the precursor alone, or a window's upper end, is therefore no sign that it's stable. In the other limit, if its carbon can also become graphite with no barrier, which may be too easy, the precursor alone first goes on depositing at 250 °C in rev-vdW-DF2. Only bare C atoms and chains become graphite, so any other fragments can jam the face, and delay that by over 100 K. At 375 °C in r²SCAN+rVV10; 325 °C in optB88-vdW, where no growth is given, Ru starts to deposit within 200 more cycles, though perhaps not as the pure film. A functional was run so long at one temperature at most, so growth may start late at others too. At 400 °C in r²SCAN+rVV10 the cycles don't settle, but swing, and their mean is given. Such swings need the model's uniform layer, and may not be real.", "rev-vdW-DF2": 0.0, "r²SCAN+rVV10": 0.0, "optB88-vdW": 0.0, "RPBE": 0.0}, {"member": "Al(CH3CH(CH2)CH3)3", "note": "The precursor's carbon has no sink in the model's main runs, so any that stays shuts the face, and limits the growth by assumption. A lack of deposition by the precursor alone, or a window's upper end, is therefore no sign that it's stable. In the other limit, if its carbon can also become graphite with no barrier, which may be too easy, the precursor alone first goes on depositing at 250 °C in rev-vdW-DF2. Only bare C atoms and chains become graphite, so any other fragments can jam the face, and delay that by over 100 K.", "rev-vdW-DF2": 0.0, "r²SCAN+rVV10": 0.0, "optB88-vdW": 0.0, "RPBE": 0.0}, {"member": "Al(N(CH3)2)3 and then H2", "note": "The precursor's carbon has no sink in the model's main runs, so any that stays shuts the face, and limits the growth by assumption. A lack of deposition by the precursor alone, or a window's upper end, is therefore no sign that it's stable. In the other limit, if its carbon can also become graphite with no barrier, which may be too easy, the precursor alone first goes on depositing at 250 °C in rev-vdW-DF2. Only bare C atoms and chains become graphite, so any other fragments can jam the face, and delay that by over 100 K. At 300 °C in r²SCAN+rVV10 the cycles don't settle, but swing, and their mean is given. Such swings need the model's uniform layer, and may not be real. In rev-vdW-DF2 at 375 °C a dose converts or removes nearly all of the main solid in the one layer within reach, so with a deeper reach it might go on.", "rev-vdW-DF2": 0.0, "r²SCAN+rVV10": 0.0, "optB88-vdW": 0.0, "RPBE": 0.0}, {"member": "AlCl3 and then H2", "note": "The precursor's carbon has no sink in the model's main runs, so any that stays shuts the face, and limits the growth by assumption. A lack of deposition by the precursor alone, or a window's upper end, is therefore no sign that it's stable. In the other limit, if its carbon can also become graphite with no barrier, which may be too easy, the precursor alone first goes on depositing at 250 °C in rev-vdW-DF2. Only bare C atoms and chains become graphite, so any other fragments can jam the face, and delay that by over 100 K. At 250 °C in rev-vdW-DF2; 250 °C in r²SCAN+rVV10; 225 and 350 °C in optB88-vdW the cycles don't settle, but swing, and their mean is given. Such swings need the model's uniform layer, and may not be real.", "rev-vdW-DF2": 0.0, "r²SCAN+rVV10": 0.0, "optB88-vdW": 0.0, "RPBE": 0.0}, {"member": "AlH(CH3)2", "note": "The precursor's carbon has no sink in the model's main runs, so any that stays shuts the face, and limits the growth by assumption. A lack of deposition by the precursor alone, or a window's upper end, is therefore no sign that it's stable. In the other limit, if its carbon can also become graphite with no barrier, which may be too easy, the precursor alone first goes on depositing at 250 °C in rev-vdW-DF2. Only bare C atoms and chains become graphite, so any other fragments can jam the face, and delay that by over 100 K.", "rev-vdW-DF2": 0.0, "r²SCAN+rVV10": 0.0, "optB88-vdW": 0.0, "RPBE": 0.0}, {"member": "AlH3(N(CH3)3)", "note": "The precursor's carbon has no sink in the model's main runs, so any that stays shuts the face, and limits the growth by assumption. A lack of deposition by the precursor alone, or a window's upper end, is therefore no sign that it's stable. In the other limit, if its carbon can also become graphite with no barrier, which may be too easy, the precursor alone first goes on depositing at 250 °C in rev-vdW-DF2. Only bare C atoms and chains become graphite, so any other fragments can jam the face, and delay that by over 100 K.", "rev-vdW-DF2": 0.0, "r²SCAN+rVV10": 0.0, "optB88-vdW": 0.0, "RPBE": 0.0}], "agreement": {"margin": 25.0, "all methods but RPBE": {"on_each_member's_sign": {"agree": 0, "disagree": 0, "too_close_to_tell": 9}, "on_each_pair's_order": {"agree": 0, "disagree": 0, "too_close_to_tell": 36}}, "all methods": {"on_each_member's_sign": {"agree": 0, "disagree": 0, "too_close_to_tell": 9}, "on_each_pair's_order": {"agree": 0, "disagree": 0, "too_close_to_tell": 36}}, "r²SCAN+rVV10 against rev-vdW-DF2": {"on_each_member's_sign": {"agree": 0, "disagree": 0, "too_close_to_tell": 9}, "on_each_pair's_order": {"agree": 0, "disagree": 0, "too_close_to_tell": 36}, "mean_difference": 0.0, "mean_absolute_difference_as_percent_of_the_mean_size": null, "mean_absolute_difference_in_changes_between_members_as_percent_of_their_mean_size": null}, "optB88-vdW against rev-vdW-DF2": {"on_each_member's_sign": {"agree": 0, "disagree": 0, "too_close_to_tell": 9}, "on_each_pair's_order": {"agree": 0, "disagree": 0, "too_close_to_tell": 36}, "mean_difference": 0.0, "mean_absolute_difference_as_percent_of_the_mean_size": null, "mean_absolute_difference_in_changes_between_members_as_percent_of_their_mean_size": null}, "RPBE against rev-vdW-DF2": {"on_each_member's_sign": {"agree": 0, "disagree": 0, "too_close_to_tell": 9}, "on_each_pair's_order": {"agree": 0, "disagree": 0, "too_close_to_tell": 36}, "mean_difference": 0.0, "mean_absolute_difference_as_percent_of_the_mean_size": null, "mean_absolute_difference_in_changes_between_members_as_percent_of_their_mean_size": null}}}]}